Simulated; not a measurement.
{"film": "amorphous Ga–Zn oxide (Ga:Zn = 1:2)", "defect": "an added N₂ molecule", "series": "N₂ molecules in amorphous Ga–Zn oxide (Ga:Zn = 1:2), from site to site", "method": "Plane-wave PAW DFT in our DFT code, at the one k-point (¼, ¼, ¼) and at the film's own fixed lattice. r²SCAN found the structures, with the middle of a smooth cutoff at 330 eV in the searches and then at 540 eV. HSE06, DD-PBE0 and HISS are single points at those structures, at 510 eV. DD-PBE0 has 1/ε∞ = 0.302 of exact exchange, by the film's calculated ε∞, and HISS is a double range-separated hybrid. An even number of electrons was relaxed without spin, and then tested for a lower magnetic state in r²SCAN, but not in the hybrids. \"HSE06, relaxed\" is no single point, but has each structure converged again in HSE06. At each charge DFT relaxed starting structures about the site. Where a first round of those gave a form of the wanted sort, with an even number of electrons, a learned potential proposed more. The lowest form of that sort was taken, which needn't be the lowest in the cell. Where hops were searched, it then settled, step by step, into any lower minimum that it reaches with its charge kept, either over less than 0.2 eV or, if that minimum is no hop away, by a way no higher than its lowest hop. The film wasn't annealed about it. Only whole, neutral N₂ was searched. The first starts lay within about 3.5 Å of the chosen O, and were followed wherever they relaxed to. No dispersion correction was added, which would lower a molecule's energy in the film. Its turning and rattling are treated as harmonic vibrations, which is crude in a wide void. A formation energy counts from the free molecule at rest. The edges are from a 2×2×2 mesh through Γ. Electrons that spread over more than a quarter of the atoms are the band's, and give no value. Atoms' charges and spins, lengths and harmonic wavenumbers are r²SCAN's, the last with all but the defect's own atoms held. A free energy adds the ideal gases, those atoms' modes and an O₂'s spin states, less the chosen O's three modes for each O of the film that those atoms include or replace, and no other change in the film's vibrations or edges. To see whether the glass itself had relaxed, each of r²SCAN's forms was undone and relaxed, which can miss a gain. A form one hop away wasn't, and may include one. It's the end of a hop that was recorded, and others may end lower. In, Ga and Zn count as bonded to O, F or N within 2.65, 2.35 and 2.5 Å, and to Cl within 0.35 more. Two anions are bonded within 2.1 Å, or 2.3 with Cl. A metal's count of O leaves out an added O₂. Its bond to O is broken or made if it passes that length by 0.15 Å on both sides. Coordinates are in Å from the middle of the defect's anions, or from the O that has most of a lone hole, as are a form's distances to the chosen site and to other forms. The film's change leaves out any atom that is added or taken out, with its bonds.", "film's_making": "The film is modelled by 7 cubic, periodic and stoichiometric cells of 156 atoms, with no surface and no hydrogen of their own. A learned potential cooled each from a melt, at 30 K/ps from 1,900 to 700 K, at no pressure. Most compositions were cooled more slowly, but those like this one then tend to crystallise. 1 more of this film's cells was dropped for beginning to crystallise. r²SCAN relaxed the cells to zero pressure, though a cube keeps a shear stress of about 1 GPa, and aged them: it put a vacancy (neutral, and +2) or a proton at each O, or a hydride beside each metal atom, relaxed, undid that and relaxed again, and kept any form that was over 0.04 eV lower with no O–O or metal–metal bond. A wider search can still find lower ones. A sputtered or ALD film isn't made so, and its structure may differ.", "known_errors": "At 30 sites of ten such defects in three compositions, r²SCAN's search was repeated with up to twice the starts and other random shakes. Of their 55 forms, 51 kept their energy within 0.05 eV. The other four differed by 0.3 to 0.5 eV (20 to 35% of r²SCAN's mean gap), two each way, so a search can miss a lower form. In cells four times as large, relaxed again in r²SCAN at the lower cutoff and with no new search, 55 formation energies moved by 0.13 eV, and 39 levels by 0.12 (root mean squares; both about 9% of that gap). Those of charged added O, of two holes and of two trapped electrons moved by up to 0.5. At the same structures, 16 r²SCAN levels differed in VASP by 0.04 eV, and 47 formation energies by 0.08 (root mean squares; 3 and 6% of that gap).", "lab_check": "No energy or level of this defect in an amorphous film was compared with a measurement, so those and their trends with composition are unchecked.", "cell": {"atoms": "Ga24 Zn48 O84", "side_Å": 12.56, "film's_density_g/cm³": 5.14}, "site": "cell 1, site 110, an O that was chosen beside its cell's widest void", "cell's_gap_eV": {"r²SCAN": 1.54, "HSE06": 2.8, "DD-PBE0": 4.03, "HISS": 3.71, "HSE06, relaxed": 2.83}, "charges": [{"charge": "0", "starting_structures": "27", "it_is": "an N₂ molecule", "bonds": ["N–N at 1.093 Å"], "its_anions": [{"atom": "N", "its_metals_(and_how_many_O_each_has)": "Zn at 2.50 Å (4 O)", "Bader_charge_e": -0.07}, {"atom": "N", "its_metals_(and_how_many_O_each_has)": "none", "Bader_charge_e": 0.03}], "from_the_chosen_site_Å": 2.48, "film's_change": {"furthest_move": "Zn by 0.49 Å", "bonds_broken": "1 Zn–O"}, "atoms_within_3.5_Å_xyz": "N 0.17 -0.38 0.35; N -0.17 0.38 -0.35; O 1.53 1.86 1.33; Zn 0.08 -2.87 0.58; O -1.23 -2.66 -0.91; O 0.64 -0.78 -3.11; Zn -2.81 -1.56 -0.79; O 1.51 -2.87 -0.73; O -2.56 2.22 0.13; O -2.72 -0.07 -2.05; O -1.05 -2.43 2.19; Zn 0.34 -2.51 -2.34; Zn -1.08 0.05 -3.31; Ga -2.49 1.79 -1.66", "its_own_atoms'_wavenumbers_cm⁻¹": [2412, 182, 128, 115, 106, 76], "formation_energy_eV": {"r²SCAN": 0.09, "HSE06": 0.44, "DD-PBE0": 0.4, "HISS": 0.32, "HSE06, relaxed": 0.43}, "to_add_for_a_free_energy_eV": {"against": "1 bar of N₂", "100 °C": 0.53}}], "note_on_the_runs": "A run of rough relaxations has up to four, with the time of all and the steps of the longest.", "run_times": ["rough r²SCAN relaxations of a search, in our DFT code, 8 runs (156 to 158 atoms): 74 to 2,126 s each on 4 vCPUs (AMD EPYC, Intel Xeon).", "relaxations with a learned potential, and not DFT (158 atoms): 7 s on one shared H100.", "r²SCAN relaxation and single point, in our DFT code, 2 runs (156 to 158 atoms): 188 to 464 s each on 8 vCPUs (AMD EPYC, Intel Xeon).", "single points in HSE06, DD-PBE0, HISS, with the search for lower states, in our DFT code (158 atoms): 48 s on one H100.", "HSE06 relaxation and single point, in our DFT code (158 atoms): 29 s on one H100.", "r²SCAN force constants by finite differences, in our DFT code, 2 runs (156 to 158 atoms): 201 to 853 s each on 8 vCPUs (AMD EPYC, Intel Xeon).", "the molecule N₂ in each method, with its modes, in our DFT code (2 atoms): 148 s on 8 vCPUs (AMD EPYC).", "rough r²SCAN relaxations of a search, in our DFT code (156 atoms): 7 s on one H200.", "r²SCAN relaxation and single point, in our DFT code (156 atoms): 11 s on one H200.", "single points in HSE06, DD-PBE0, HISS, with the search for lower states, in our DFT code (156 atoms): 33 s on one H200.", "HSE06 relaxation and single point, in our DFT code (156 atoms): 18 s on one H200.", "single points in r²SCAN, HSE06, DD-PBE0, HISS, with the search for lower states, in our DFT code (156 atoms): 92 s on one H200.", "single points in HSE06, with the search for lower states, in our DFT code (156 atoms): 30 s on one H200."]}